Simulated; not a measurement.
{"material": "P2₁/m ZrS₃(001) on Fm-3m BaTe(100)", "family": "junctions of semiconductors and insulators", "design": {"substrate": "BaTe", "film": "ZrS3", "fit": 1}, "method": "One abrupt interface between two stoichiometric slabs in vacuum, at 0 K, with the film strained to the substrate. Indices are on the axes of each space group's standard setting. Each crystal was relaxed beforehand in r²SCAN+rVV10 in VASP. The learned potential PET-MAD ranked its faces and endings, and with D3 chose the arrangement, and but for magnetic metals and some other magnets set the film's thinning and inner displacements and each slab's far face, which DFT holds as they are. r²SCAN+rVV10 in our DFT code (PAW, 480 eV, dipole correction) relaxed up to 6 Å on each side of the interface, and the same atoms of each slab alone, for up to three pairs of endings. The values are those of the pair with the highest work of separation less the cost of its two cuts, which is the potential's less what the bare slabs gain in DFT. Band edges are those of the unstrained bulk crystals in HSE06, plus any spin–orbit shift from r²SCAN in VASP, lined up by the atoms' potentials in each slab's middle, and followed to the interface along any field there.", "check_against_measurements": {"summary": "The valence offsets were compared with published measurements on 103 pairs, whatever face was measured, and the conduction offsets on 40, many of them derived from measured gaps. They were 0.91 and 0.93 eV off (root mean square). Half of the valence offsets were within 0.38 eV, but 19 missed by over 1 eV, and the worst by 3.9 eV. Sorted afterwards, those with a face that is said to be made neutral by a partly filled plane, or with a warning of a field, did no better than predicting no change, and those with a gap of over 6 eV were about 1.2 eV off. The work and the dipole are unchecked. About a fifth of the library was added after this comparison: most of its magnets, ordered alloys and semimetals, every crystal of over 24 atoms, and those with Pr, Nd or a noble gas.", "properties": {"valence offset": {"bar": "missed, with a mean error in a change of 0.92 eV, against a bar of 0.35 and 1.76 for predicting no change", "least_change_taken_as_resolved": "0.95 eV"}, "conduction offset": {"bar": "missed, with a mean error in a change of 0.70 eV, against a bar of 0.35 and 1.42 for predicting no change", "least_change_taken_as_resolved": "0.95 eV"}}}, "known_limit": "Our DFT code often warns that a k-mesh, which is shifted off Γ, lacks the crystal's symmetry. For 107 bulk crystals with that warning, the HSE06 gaps were within 0.1 eV of VASP's. Its effect on the slabs is untested.", "warnings": ["Nothing tests how far the two crystals would react in time, or whether this interface could be grown. Other faces, endings or oxygen contents can give very different values."], "substrate": {"formula": "BaTe", "space_group": "Fm-3m", "lattice_lengths_A": [7.02, 7.02, 7.02], "face": "(100)", "cells_in_the_ending": 1, "outer_planes_before_relaxing": "BaTe, BaTe at 3.5 Å", "on_the_relaxed_bare_face": "each element's outermost atom lies at a depth of 0.0 Å for Te and 0.1 Å for Ba", "hse06_gap_eV": 2.04, "r2scan_rvv10_gap_without_spin_orbit_coupling_eV": 1.92, "spin_orbit_coupling_included": true, "bare_ionisation_energy_eV": 4.57, "bare_electron_affinity_eV": 2.53}, "film": {"formula": "ZrS3", "space_group": "P2_1/m", "lattice_lengths_A": [5.143, 3.637, 9.022], "face": "(001)", "cells_in_the_ending": 1, "outer_planes_before_relaxing": "S₂, Zr at 1.6 Å, S at 2.5 Å", "on_the_relaxed_bare_face": "each element's outermost atom lies at a depth of 0.0 Å for S and 1.6 Å for Zr", "note": "The lattice lengths are the unstrained crystal's, and the bare levels the strained film's.", "hse06_gap_eV": 1.97, "r2scan_rvv10_gap_without_spin_orbit_coupling_eV": 1.43, "spin_orbit_coupling_included": true, "bare_ionisation_energy_eV": 6.53, "bare_electron_affinity_eV": 4.56}, "fit": "4 cells of ZrS₃(001) on 3 of BaTe(100), with [010] along [001], in 73.9 Å² and 132 atoms; the film is strained by +2.4% and −3.5% in the plane and +1.1% along its normal", "values": {"valence_offset_eV": -1.59, "conduction_offset_eV": -1.67, "work_of_separation_J_per_m2": 0.34, "shortest_distance_across_A": 3.69, "interface_dipole_eV": 0.36, "alignment": "staggered (type II), with the lower conduction edge in ZrS₃ and the higher valence edge in BaTe"}, "standard_errors": {}, "definitions": {"valence_offset_eV": "The film's valence edge less the substrate's.", "conduction_offset_eV": "The film's conduction edge less the substrate's.", "work_of_separation_J_per_m2": "The energy to part the interface into two relaxed slabs, with the film still strained.", "shortest_distance_across_A": "The shortest distance between an atom of the substrate and one of the film.", "interface_dipole_eV": "How far joining raises the film's levels against the substrate's, from where a common vacuum level puts them."}, "search": ["the learned potential PET-MAD, with D3's dispersion, relaxed 32 placings, and has a work of separation of 0.44 J/m² for this one", "BaTe ends, before relaxing and in one cell of its face, in BaTe, BaTe at 3.5 Å", "ZrS₃ ends, before relaxing and in one cell of its face, in S₂, Zr at 1.6 Å, S at 2.5 Å"], "other_endings": [], "bonding": "shortest distance across 3.69 Å (S–Ba, the film's atom first); contacts within 1.17 times their covalent radii and 0.7 Å of both atoms' shortest: S–Ba 5.4 per nm² at 3.69 Å", "structure": {"cell_A": [[4.964, 4.964, 0.0], [-9.928, 4.964, 0.0], [0.0, 0.0, 60.48]], "symbols": "Ba Te Ba Te Ba Te Ba Te Ba Te Ba Te Ba Te Ba Te Ba Te Ba Te Ba Te Ba Te Ba Te Ba Te Ba Te Ba Te Ba Te Ba Te S S Zr S S Zr S S S S Zr S S Zr S S S S Zr S S Zr S S S S Zr S S Zr S S S S Zr S S Zr S S S S Zr S S Zr S S S S Zr S S Zr S S S S Zr S S Zr S S S S Zr S S Zr S S S S Zr S S Zr S S S S Zr S S Zr S S S S Zr S S Zr S S", "substrate_atoms": 36, "positions_from_the_learned_potential_A": [[-2.48, 7.45, 7.9], [-4.96, 4.97, 7.82], [-4.96, 4.97, 11.3], [-2.48, 7.45, 11.32], [-2.48, 7.45, 14.83], [-4.96, 4.96, 14.83], [-4.96, 4.96, 18.34], [-2.48, 7.45, 18.34], [-2.48, 7.44, 21.88], [-4.97, 4.96, 21.84], [-4.96, 4.95, 25.5], [-2.48, 7.44, 25.27], [-7.44, 7.45, 7.9], [0.0, 0.0, 7.82], [-9.92, 4.97, 11.3], [2.49, 2.49, 11.32], [2.48, 2.48, 14.83], [0.0, 0.0, 14.83], [0.0, 0.0, 18.34], [2.48, 2.48, 18.34], [-7.45, 7.44, 21.86], [-4.96, 9.92, 21.82], [-4.96, 9.91, 25.44], [2.47, 2.48, 25.24], [-2.48, 2.49, 7.9], [0.0, 4.97, 7.82], [0.01, 4.97, 11.3], [-2.48, 2.49, 11.32], [-2.48, 2.48, 14.83], [0.0, 4.96, 14.83], [0.0, 4.96, 18.34], [-2.48, 2.48, 18.34], [-2.48, 2.48, 21.86], [-0.0, 4.96, 21.82], [-0.0, 4.96, 25.45], [-2.48, 2.47, 25.23], [-7.36, 7.34, 52.65], [0.32, 4.63, 52.66], [-1.66, 4.12, 51.04], [0.21, 2.26, 50.18], [-0.41, 5.36, 49.15], [1.45, 3.5, 48.29], [-0.53, 3.0, 46.69], [0.93, 1.53, 46.67], [-0.3, 5.26, 43.61], [1.16, 3.79, 43.6], [-0.81, 3.28, 42.0], [1.05, 1.41, 41.15], [0.43, 4.52, 40.1], [2.29, 2.65, 39.25], [0.32, 2.15, 37.65], [-1.95, 4.41, 37.63], [0.55, 4.41, 34.57], [2.01, 2.94, 34.56], [0.03, 2.44, 32.96], [-1.83, 4.3, 32.09], [1.27, 3.68, 31.06], [-0.6, 5.55, 30.22], [1.13, 1.3, 28.6], [-1.07, 3.58, 28.59], [-3.63, 3.61, 52.65], [-5.89, 5.87, 52.66], [-7.86, 5.36, 51.04], [-6.0, 3.5, 50.18], [-6.62, 6.6, 49.15], [-4.76, 4.74, 48.29], [-6.73, 4.24, 46.69], [-5.27, 2.77, 46.67], [-6.5, 6.5, 43.61], [-5.04, 5.03, 43.6], [-7.02, 4.52, 42.0], [-5.16, 2.66, 41.15], [-5.78, 5.76, 40.1], [-3.91, 3.9, 39.25], [-5.89, 3.4, 37.65], [-8.15, 5.65, 37.63], [-5.66, 5.65, 34.57], [-4.2, 4.19, 34.56], [-6.17, 3.68, 32.96], [-8.03, 5.54, 32.09], [-4.93, 4.92, 31.05], [-6.81, 6.79, 30.21], [-5.03, 2.55, 28.58], [-7.3, 4.83, 28.58], [-4.87, 9.82, 52.65], [-2.17, 2.15, 52.66], [0.82, 6.6, 51.04], [2.69, 4.74, 50.18], [-2.9, 2.88, 49.15], [-1.03, 1.02, 48.29], [1.95, 5.48, 46.69], [3.41, 4.01, 46.67], [-2.78, 2.77, 43.61], [-1.32, 1.31, 43.6], [1.67, 5.76, 42.0], [3.53, 3.9, 41.15], [-2.05, 2.04, 40.1], [-0.19, 0.17, 39.25], [2.8, 4.64, 37.65], [0.53, 6.89, 37.63], [-1.94, 1.93, 34.57], [-0.47, 0.46, 34.56], [2.51, 4.92, 32.96], [0.66, 6.78, 32.09], [-1.21, 1.19, 31.06], [-3.06, 3.05, 30.21], [3.65, 3.82, 28.6], [1.37, 6.03, 28.59], [-1.15, 6.09, 52.65], [-3.41, 8.36, 52.66], [-5.38, 7.84, 51.04], [-3.52, 5.98, 50.18], [-4.14, 9.08, 49.15], [-2.28, 7.22, 48.29], [-4.25, 6.72, 46.69], [-2.79, 5.25, 46.67], [-4.02, 8.98, 43.61], [-2.56, 7.51, 43.6], [-4.53, 7.0, 42.0], [-2.67, 5.14, 41.15], [-3.29, 8.24, 40.1], [-1.43, 6.38, 39.25], [-3.41, 5.88, 37.65], [-5.67, 8.13, 37.63], [-3.18, 8.13, 34.57], [-1.72, 6.67, 34.56], [-3.69, 6.16, 32.96], [-5.55, 8.02, 32.09], [-2.45, 7.4, 31.05], [-4.3, 9.25, 30.22], [-2.57, 5.02, 28.58], [-4.84, 7.29, 28.58]], "relaxed_positions_A": [[-2.48, 7.45, 7.9], [-4.96, 4.97, 7.82], [-4.96, 4.97, 11.3], [-2.48, 7.45, 11.32], [-2.48, 7.45, 14.83], [-4.96, 4.96, 14.83], [-4.96, 4.96, 18.34], [-2.48, 7.45, 18.34], [-2.48, 7.44, 21.85], [-4.97, 4.96, 21.88], [-4.96, 4.96, 25.42], [-2.48, 7.44, 25.29], [-7.44, 7.45, 7.9], [0.0, 0.0, 7.82], [-9.92, 4.97, 11.3], [2.49, 2.49, 11.32], [2.48, 2.48, 14.83], [0.0, 0.0, 14.83], [0.0, 0.0, 18.34], [2.48, 2.48, 18.34], [-7.44, 7.44, 21.83], [-4.97, 9.93, 21.86], [-4.96, 9.92, 25.35], [2.48, 2.48, 25.27], [-2.48, 2.49, 7.9], [0.0, 4.97, 7.82], [0.01, 4.97, 11.3], [-2.48, 2.49, 11.32], [-2.48, 2.48, 14.83], [0.0, 4.96, 14.83], [0.0, 4.96, 18.34], [-2.48, 2.48, 18.34], [-2.49, 2.48, 21.83], [0.0, 4.96, 21.86], [-0.01, 4.97, 25.35], [-2.48, 2.48, 25.27], [-7.36, 7.34, 52.63], [0.31, 4.63, 52.63], [-1.66, 4.12, 51.02], [0.2, 2.26, 50.15], [-0.42, 5.36, 49.13], [1.45, 3.5, 48.27], [-0.53, 3.0, 46.67], [0.93, 1.53, 46.65], [-0.3, 5.26, 43.58], [1.16, 3.79, 43.58], [-0.81, 3.28, 41.97], [1.05, 1.42, 41.12], [0.43, 4.52, 40.08], [2.29, 2.66, 39.23], [0.32, 2.16, 37.63], [-1.95, 4.41, 37.61], [0.54, 4.41, 34.54], [2.01, 2.95, 34.54], [0.03, 2.44, 32.93], [-1.83, 4.3, 32.09], [1.27, 3.68, 31.03], [-0.6, 5.55, 30.19], [1.15, 1.31, 28.59], [-1.09, 3.56, 28.59], [-3.63, 3.61, 52.63], [-5.89, 5.87, 52.63], [-7.86, 5.36, 51.02], [-6.0, 3.5, 50.15], [-6.62, 6.6, 49.13], [-4.76, 4.74, 48.27], [-6.73, 4.24, 46.67], [-5.27, 2.77, 46.65], [-6.51, 6.5, 43.58], [-5.04, 5.03, 43.58], [-7.02, 4.52, 41.97], [-5.16, 2.66, 41.12], [-5.78, 5.76, 40.08], [-3.92, 3.9, 39.23], [-5.89, 3.4, 37.63], [-8.15, 5.65, 37.61], [-5.66, 5.65, 34.54], [-4.2, 4.19, 34.54], [-6.17, 3.68, 32.93], [-8.04, 5.54, 32.09], [-4.93, 4.92, 31.03], [-6.81, 6.79, 30.2], [-5.03, 2.56, 28.57], [-7.29, 4.83, 28.57], [-4.87, 9.82, 52.63], [-2.17, 2.15, 52.63], [0.82, 6.6, 51.02], [2.69, 4.74, 50.15], [-2.9, 2.88, 49.13], [-1.04, 1.02, 48.27], [1.95, 5.48, 46.67], [3.41, 4.01, 46.65], [-2.78, 2.78, 43.58], [-1.32, 1.31, 43.58], [1.67, 5.76, 41.97], [3.53, 3.9, 41.12], [-2.05, 2.04, 40.08], [-0.19, 0.17, 39.23], [2.8, 4.64, 37.63], [0.53, 6.89, 37.61], [-1.94, 1.93, 34.54], [-0.48, 0.46, 34.54], [2.51, 4.92, 32.93], [0.65, 6.78, 32.09], [-1.21, 1.19, 31.03], [-3.06, 3.05, 30.2], [3.64, 3.8, 28.59], [1.39, 6.04, 28.59], [-1.15, 6.1, 52.63], [-3.41, 8.36, 52.63], [-5.38, 7.85, 51.02], [-3.52, 5.98, 50.15], [-4.14, 9.08, 49.13], [-2.28, 7.22, 48.27], [-4.25, 6.72, 46.67], [-2.79, 5.25, 46.65], [-4.02, 8.98, 43.58], [-2.56, 7.51, 43.58], [-4.54, 7.0, 41.97], [-2.67, 5.14, 41.12], [-3.29, 8.24, 40.08], [-1.43, 6.38, 39.23], [-3.41, 5.88, 37.63], [-5.67, 8.13, 37.61], [-3.18, 8.14, 34.54], [-1.72, 6.67, 34.54], [-3.69, 6.16, 32.93], [-5.55, 8.02, 32.09], [-2.45, 7.4, 31.03], [-4.3, 9.25, 30.19], [-2.57, 5.01, 28.57], [-4.84, 7.28, 28.57]], "largest_force_eV_per_A": 0.007}, "run_times": ["structure search with the learned potential PET-MAD and D3 (132 atoms): 238 s on 16 vCPUs (AMD EPYC).", "r²SCAN+rVV10 potentials and edges of a bulk crystal in our DFT code, 2 runs (2 to 8 atoms): 8 to 9 s each on 16 vCPUs (AMD EPYC).", "HSE06 band edges of a bulk crystal in our DFT code, 2 runs (2 to 8 atoms): 9 s each on 16 vCPUs (AMD EPYC).", "r²SCAN+rVV10 relaxation of a slab in our DFT code, 3 runs (36 to 132 atoms): 46 to 608 s each on 16 vCPUs (AMD EPYC, Intel Xeon).", "r²SCAN+rVV10 single point of a slab in our DFT code, 3 runs (36 to 132 atoms): 38 to 228 s each on 16 vCPUs (Intel Xeon)."]}